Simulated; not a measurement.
{"formula": "BaPt4B", "space_group": "Pnma", "property": "Bader charges", "method": {"name": "r²SCAN, with Bader's analysis of the density", "program": "our DFT code", "known_error": "In our tests on over 100 crystals, our DFT code's and VASP's mean charges of an element differed by 0.01 e in the median, and by about 0.3 e at most, in perchlorates, where our DFT code's match a calculation with all the electrons."}, "notes": ["Sites are numbered by element in the order of the structure's list, and are given only where an element's atoms differ by 0.05 e or more.", "A Bader charge is not an oxidation state: in a salt it's usually smaller, and in an alloy it also counts how the atoms share the space.", "Our own script averages the atoms' charges, and gives any maximum of the density on a bond between two like atoms of a non-metal or metalloid to those atoms.", "Electrons between the atoms, as in an electride, count as an atom's unless the density has a maximum there.", "The values leave out spin–orbit coupling."], "structure": {"cell": {"a": 6.125, "b": 5.673, "c": 12.094}, "sites": [["Ba", "4c", 0.1869, 0.25, 0.1667], ["Pt", "4c", 0.1012, 0.25, 0.7353], ["Pt", "4c", 0.4298, 0.25, 0.5619], ["Pt", "8d", 0.1729, 0.5074, 0.4172], ["B", "4c", 0.0933, 0.25, 0.55]], "relaxed_in": "r²SCAN", "starting_structure": "a guess, made by putting other elements into another crystal's structure, and relaxing or resizing it with learned potentials"}, "values": {"mean_charges_e": {"Ba": 1.32, "Pt": -0.44, "B": 0.43}, "charges_of_unlike_sites_e": {"Pt1": -0.39, "Pt2": -0.46, "Pt3": -0.45}, "mean_basin_volumes_Å3": {"Ba": 22.0, "Pt": 19.2, "B": 6.1}}, "ground_state": {"method": "r²SCAN", "program": "our DFT code", "energy_above_hull_meV_per_atom": 0, "magnetic_order": "none"}, "run_times": {"this_property": ["Our DFT code, r²SCAN single point with Bader charges (24 atoms, 216 k-points): 67 s on 16 vCPUs (Intel Xeon)."]}}